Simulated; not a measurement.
{"series": "Selective deposition: MoCp₂H₂ [bis(cyclopentadienyl)dihydridomolybdenum] on a layer of SiMe₂(NMe₂)₂ [bis(dimethylamino)dimethylsilane] on each surface", "what_changes": "the surface", "about": "These values are gathered from the members' own records, and the series may have further members that aren't given here. A pair of members is compared in the methods that have both. The methods disagree on it if two put it in opposite orders, each by more than any stated margin, and it's otherwise too close to tell if one is within that margin. Signs are counted likewise. A percentage is null where the mean size is within the margin. Agreement between methods doesn't show that they're right.", "quantities": [{"quantity": "the whole precursor's adsorption energy on the full layer, in eV", "methods_and_checks": ["Plane-wave PAW DFT on slabs in the DFT code. Learned potentials proposed the structures, r²SCAN+rVV10 converged them, and any other method is a single point on those. Energies have no zero-point terms. Each member has the fastest of its searched reactions, by transition-state theory at 250 °C and 10 Pa, so the sort can change along the series. A product can fall back until its by-product leaves, or until a further step uses it up, which is assumed to take a second. An H atom that splits off an arriving molecule on a metal is assumed not to return. The layer is one packing in a small periodic cell, on an ideal slab, and a missing molecule repeats in every cell. A real layer has a range of gaps, and boundaries and dirt, and can spread aside to make room. A co-reactant can also change it, as by hydrolysing a silane's remaining ligands. So these numbers don't say whether a real film grows. No barrier in a layer has been checked against a measurement. Forty cases on layers were searched again, from another seed and with twice the effort. In r²SCAN+rVV10, 76 bound states moved by 0.06 eV on average (5% of the binding), and three were lower by 0.2 to 0.9 eV. 126 reactions' tops moved by 0.15 eV (13% of their mean distance from the gas's level): 12 were lower by 0.2 to 1.3 eV, and 14 higher by 0.2 to 1.0. So the fastest rate at 250 °C moved over a hundredfold on 17 of 75 faces. Both searches share their potentials and their rules for sites, and can miss the same path. These are calculated steps on ideal slabs, and no forecast of whether or where a film grows, even where the methods agree. A rule that we built on such steps called 22 of 50 published cases of selective deposition rightly (44%), where always saying “no selectivity” gets 25."], "members": [{"member": "amorphous Al₂O₃ with 7.2 OH per nm²", "r²SCAN+rVV10": -0.59, "rev-vdW-DF2": -0.54, "optB88-vdW": -0.78, "HSE06-D3(BJ)": -0.64, "ωB97M-V": -0.69}, {"member": "amorphous SiO₂ with 4.1 OH per nm²", "r²SCAN+rVV10": -0.79, "rev-vdW-DF2": -0.77, "optB88-vdW": -1.09, "HSE06-D3(BJ)": -0.88, "ωB97M-V": -0.9}, {"member": "bare Mo(110)", "r²SCAN+rVV10": -0.72, "rev-vdW-DF2": -0.62, "optB88-vdW": -0.84}, {"member": "bare W(110)", "r²SCAN+rVV10": -0.69, "rev-vdW-DF2": -0.6, "optB88-vdW": -0.82}]}, {"quantity": "the energy of the fastest reaction's top on the full layer, from the reactants, in eV", "methods_and_checks": ["Plane-wave PAW DFT on slabs in the DFT code. Learned potentials proposed the structures, r²SCAN+rVV10 converged them, and any other method is a single point on those. Energies have no zero-point terms. Each member has the fastest of its searched reactions, by transition-state theory at 250 °C and 10 Pa, so the sort can change along the series. A product can fall back until its by-product leaves, or until a further step uses it up, which is assumed to take a second. An H atom that splits off an arriving molecule on a metal is assumed not to return. The layer is one packing in a small periodic cell, on an ideal slab, and a missing molecule repeats in every cell. A real layer has a range of gaps, and boundaries and dirt, and can spread aside to make room. A co-reactant can also change it, as by hydrolysing a silane's remaining ligands. So these numbers don't say whether a real film grows. No barrier in a layer has been checked against a measurement. Forty cases on layers were searched again, from another seed and with twice the effort. In r²SCAN+rVV10, 76 bound states moved by 0.06 eV on average (5% of the binding), and three were lower by 0.2 to 0.9 eV. 126 reactions' tops moved by 0.15 eV (13% of their mean distance from the gas's level): 12 were lower by 0.2 to 1.3 eV, and 14 higher by 0.2 to 1.0. So the fastest rate at 250 °C moved over a hundredfold on 17 of 75 faces. Both searches share their potentials and their rules for sites, and can miss the same path. These are calculated steps on ideal slabs, and no forecast of whether or where a film grows, even where the methods agree. A rule that we built on such steps called 22 of 50 published cases of selective deposition rightly (44%), where always saying “no selectivity” gets 25."], "members": [{"member": "amorphous Al₂O₃ with 7.2 OH per nm²", "note": "O–H* + MoCp₂H₂ → O–MoH₂(C₅H₅)* + CpH. Somewhere on its path other bonds changed too, or an inhibitor was pushed up.", "r²SCAN+rVV10": 1.98, "rev-vdW-DF2": 2.09, "optB88-vdW": 1.69, "HSE06-D3(BJ)": 2.05, "ωB97M-V": 2.11}, {"member": "amorphous SiO₂ with 4.1 OH per nm²", "note": "O–H* + MoCp₂H₂ → O–MoH(C₅H₅)₂* + H₂.", "r²SCAN+rVV10": 2.26, "rev-vdW-DF2": 2.31, "optB88-vdW": 1.88, "HSE06-D3(BJ)": 2.36, "ωB97M-V": 2.28}, {"member": "bare Mo(110)", "note": "MoCp₂H₂ → C₁₀H₁₁Mo* + H*, by C–H scission. Its top is a constrained structure, and no saddle. Somewhere on its path inhibitors have moved across the face, with no barrier calculated for that.", "r²SCAN+rVV10": 0.78, "rev-vdW-DF2": 1.04, "optB88-vdW": 0.87}, {"member": "bare W(110)", "note": "MoCp₂H₂ → C₁₀H₁₁Mo* + H*, by C–H scission. Somewhere on its path inhibitors have moved across the face, with no barrier calculated for that. Somewhere on its path other bonds changed too, or an inhibitor was pushed up.", "r²SCAN+rVV10": 0.18, "rev-vdW-DF2": 0.51, "optB88-vdW": 0.43}]}, {"quantity": "the whole precursor's adsorption energy on the layer with one molecule missing, in eV", "methods_and_checks": ["Plane-wave PAW DFT on slabs in the DFT code. Learned potentials proposed the structures, r²SCAN+rVV10 converged them, and any other method is a single point on those. Energies have no zero-point terms. Each member has the fastest of its searched reactions, by transition-state theory at 250 °C and 10 Pa, so the sort can change along the series. A product can fall back until its by-product leaves, or until a further step uses it up, which is assumed to take a second. An H atom that splits off an arriving molecule on a metal is assumed not to return. The layer is one packing in a small periodic cell, on an ideal slab, and a missing molecule repeats in every cell. A real layer has a range of gaps, and boundaries and dirt, and can spread aside to make room. A co-reactant can also change it, as by hydrolysing a silane's remaining ligands. So these numbers don't say whether a real film grows. No barrier in a layer has been checked against a measurement. Forty cases on layers were searched again, from another seed and with twice the effort. In r²SCAN+rVV10, 76 bound states moved by 0.06 eV on average (5% of the binding), and three were lower by 0.2 to 0.9 eV. 126 reactions' tops moved by 0.15 eV (13% of their mean distance from the gas's level): 12 were lower by 0.2 to 1.3 eV, and 14 higher by 0.2 to 1.0. So the fastest rate at 250 °C moved over a hundredfold on 17 of 75 faces. Both searches share their potentials and their rules for sites, and can miss the same path. These are calculated steps on ideal slabs, and no forecast of whether or where a film grows, even where the methods agree. A rule that we built on such steps called 22 of 50 published cases of selective deposition rightly (44%), where always saying “no selectivity” gets 25."], "members": [{"member": "amorphous Al₂O₃ with 7.2 OH per nm²", "r²SCAN+rVV10": -1.11, "rev-vdW-DF2": -1.02, "optB88-vdW": -1.29, "HSE06-D3(BJ)": -1.25, "ωB97M-V": -1.24}, {"member": "amorphous SiO₂ with 4.1 OH per nm²", "r²SCAN+rVV10": -0.74, "rev-vdW-DF2": -0.68, "optB88-vdW": -1.02, "HSE06-D3(BJ)": -0.87, "ωB97M-V": -0.88}, {"member": "bare Mo(110)", "r²SCAN+rVV10": -2.19, "rev-vdW-DF2": -1.92, "optB88-vdW": -2.04}, {"member": "bare W(110)", "r²SCAN+rVV10": -4.67, "rev-vdW-DF2": -4.07, "optB88-vdW": -3.87}]}, {"quantity": "the energy of the fastest reaction's top on the layer with one molecule missing, from the reactants, in eV", "methods_and_checks": ["Plane-wave PAW DFT on slabs in the DFT code. Learned potentials proposed the structures, r²SCAN+rVV10 converged them, and any other method is a single point on those. Energies have no zero-point terms. Each member has the fastest of its searched reactions, by transition-state theory at 250 °C and 10 Pa, so the sort can change along the series. A product can fall back until its by-product leaves, or until a further step uses it up, which is assumed to take a second. An H atom that splits off an arriving molecule on a metal is assumed not to return. The layer is one packing in a small periodic cell, on an ideal slab, and a missing molecule repeats in every cell. A real layer has a range of gaps, and boundaries and dirt, and can spread aside to make room. A co-reactant can also change it, as by hydrolysing a silane's remaining ligands. So these numbers don't say whether a real film grows. No barrier in a layer has been checked against a measurement. Forty cases on layers were searched again, from another seed and with twice the effort. In r²SCAN+rVV10, 76 bound states moved by 0.06 eV on average (5% of the binding), and three were lower by 0.2 to 0.9 eV. 126 reactions' tops moved by 0.15 eV (13% of their mean distance from the gas's level): 12 were lower by 0.2 to 1.3 eV, and 14 higher by 0.2 to 1.0. So the fastest rate at 250 °C moved over a hundredfold on 17 of 75 faces. Both searches share their potentials and their rules for sites, and can miss the same path. These are calculated steps on ideal slabs, and no forecast of whether or where a film grows, even where the methods agree. A rule that we built on such steps called 22 of 50 published cases of selective deposition rightly (44%), where always saying “no selectivity” gets 25."], "members": [{"member": "amorphous Al₂O₃ with 7.2 OH per nm²", "note": "O–H* + MoCp₂H₂ → O–MoH₂(C₅H₅)* + CpH.", "r²SCAN+rVV10": 0.89, "rev-vdW-DF2": 0.9, "optB88-vdW": 0.59, "HSE06-D3(BJ)": 1.03, "ωB97M-V": 1.3}, {"member": "amorphous SiO₂ with 4.1 OH per nm²", "note": "O–H* + MoCp₂H₂ → O–MoH(C₅H₅)₂* + H₂. Somewhere on its path other bonds changed too, or an inhibitor was pushed up.", "r²SCAN+rVV10": 1.91, "rev-vdW-DF2": 1.95, "optB88-vdW": 1.55, "HSE06-D3(BJ)": 1.9, "ωB97M-V": 1.91}, {"member": "bare Mo(110)", "note": "MoCp₂H₂ → MoH(C₅H₅)₂* + H*.", "r²SCAN+rVV10": -2.01, "rev-vdW-DF2": -1.74, "optB88-vdW": -1.73}, {"member": "bare W(110)", "note": "MoCp₂H₂ → MoH(C₅H₅)₂* + H*.", "r²SCAN+rVV10": -4.24, "rev-vdW-DF2": -3.66, "optB88-vdW": -3.46}]}]}